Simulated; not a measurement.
{"formula": "Hf3Mn2Ga", "space_group": "P4/mmm", "property": "magnetic ground state among collinear orders", "method": {"name": "r²SCAN", "program": "dft", "known_error": "On metals of V to Ni other than oxides and halides in our tests, it told rightly whether a magnet has a net moment or is an antiferromagnet in 82 of 96, made strong magnets' net moments 14% too large on average, and gave moments to 13 of 22 that have no magnetic order. Its competing phases and elements may have used any of our builds. Put on one zero, their energies agreed within 0.13 meV per atom in nine of ten, but about one magnetic run in fifty ended in another state."}, "notes": ["The values leave out spin–orbit coupling."], "structure": {"cell": {"a": 3.22, "c": 9.54}, "sites": [["Hf", "1a", 0, 0, 0], ["Hf", "2g", 0, 0, 0.3174], ["Mn", "2h", 0.5, 0.5, 0.1711], ["Ga", "1d", 0.5, 0.5, 0.5]], "relaxed_in": "r²SCAN", "starting_structure": "a guess, made by putting other elements into a known structure and scaling its cell"}, "values": {"magnetic_order": "none", "kind_of_order_is_decided_in_this_method": true, "net_moment_μB_per_formula_unit": 0.0}, "ground_state": {"method": "r²SCAN", "program": "dft", "energy_above_hull_meV_per_atom": 142}, "notes_on_the_results": {"notes": ["This is the lowest state found from 15 collinear starts. With the two compared states relaxed and with the full k-points, this state lies 52 meV per Mn below the state whose large Mn spins are parallel."]}}